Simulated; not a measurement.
{"material": "F-43m InSb(100) on Pmn2₁ Te₂SO₇(010)", "family": "junctions of semiconductors and insulators", "design": {"substrate": "Te2SO7", "film": "InSb", "fit": 1}, "method": "One abrupt interface between two stoichiometric slabs in vacuum, at 0 K, with the film strained to the substrate. Indices are on the axes of each space group's standard setting. Each crystal was relaxed beforehand in r²SCAN+rVV10 in VASP. The learned potential PET-MAD ranked its faces and endings, and with D3 chose the arrangement, and but for magnetic metals and some other magnets set the film's thinning and inner displacements and each slab's far face, which DFT holds as they are. r²SCAN+rVV10 in our DFT code (PAW, 480 eV, dipole correction) relaxed up to 6 Å on each side of the interface, and the same atoms of each slab alone, for up to three pairs of endings. The values are those of the pair with the highest work of separation less the cost of its two cuts, which is the potential's less what the bare slabs gain in DFT. Band edges are those of the unstrained bulk crystals in HSE06, plus any spin–orbit shift from r²SCAN in VASP, lined up by the atoms' potentials in each slab's middle, and followed to the interface along any field there.", "check_against_measurements": {"summary": "The valence offsets were compared with published measurements on 103 pairs, whatever face was measured, and the conduction offsets on 40, many of them derived from measured gaps. They were 0.91 and 0.93 eV off (root mean square). Half of the valence offsets were within 0.38 eV, but 19 missed by over 1 eV, and the worst by 3.9 eV. Sorted afterwards, those with a face that is said to be made neutral by a partly filled plane, or with a warning of a field, did no better than predicting no change, and those with a gap of over 6 eV were about 1.2 eV off. The work and the dipole are unchecked. About a fifth of the library was added after this comparison: most of its magnets, ordered alloys and semimetals, every crystal of over 24 atoms, and those with Pr, Nd or a noble gas.", "properties": {"valence offset": {"bar": "missed, with a mean error in a change of 0.92 eV, against a bar of 0.35 and 1.76 for predicting no change", "least_change_taken_as_resolved": "0.95 eV"}, "conduction offset": {"bar": "missed, with a mean error in a change of 0.70 eV, against a bar of 0.35 and 1.42 for predicting no change", "least_change_taken_as_resolved": "0.95 eV"}}}, "known_limit": "Our DFT code often warns that a k-mesh, which is shifted off Γ, lacks the crystal's symmetry. For 107 bulk crystals with that warning, the HSE06 gaps were within 0.1 eV of VASP's. Its effect on the slabs is untested.", "warnings": ["Nothing tests how far the two crystals would react in time, or whether this interface could be grown. Other faces, endings or oxygen contents can give very different values."], "caution": "Some of these results are doubtful; see the notes after them.", "substrate": {"formula": "Te2SO7", "space_group": "Pmn2_1", "lattice_lengths_A": [8.824, 6.931, 4.598], "face": "(010)", "cells_in_the_ending": 1, "outer_planes_before_relaxing": "O, SO₂ at 1.5 Å, O at 2.4 Å", "on_the_relaxed_bare_face": "each element's outermost atom lies at a depth of 0.0 Å for O, 1.3 Å for S and 3.3 Å for Te", "hse06_gap_eV": 4.83, "r2scan_rvv10_gap_without_spin_orbit_coupling_eV": 4.11, "spin_orbit_coupling_included": true, "bare_ionisation_energy_eV": 9.13, "bare_electron_affinity_eV": 4.3}, "film": {"formula": "InSb", "space_group": "F-43m", "lattice_lengths_A": [6.528, 6.528, 6.528], "face": "(100)", "cells_in_the_ending": 2, "outer_planes_before_relaxing": "Sb, In₂ at 1.6 Å", "on_the_relaxed_bare_face": "each element's outermost atom lies at a depth of 0.0 Å for Sb and 0.7 Å for In", "note": "The lattice lengths are the unstrained crystal's, and the bare levels the strained film's.", "hse06_gap_eV": 0.09, "r2scan_rvv10_gap_without_spin_orbit_coupling_eV": 0.09, "spin_orbit_coupling_included": true, "bare_ionisation_energy_eV": 4.47, "bare_electron_affinity_eV": 4.38}, "fit": "4 cells of InSb(100) on 2 of Te₂SO₇(010), with [01-1] along [100], in 81.1 Å² and 176 atoms; the film is strained by −0.4% and −4.4% in the plane and +2.8% along its normal", "values": {"valence_offset_eV": 2.48, "conduction_offset_eV": -2.26, "work_of_separation_J_per_m2": 0.57, "shortest_distance_across_A": 2.35, "interface_dipole_eV": -2.17, "alignment": "straddling (type I), with the lower conduction edge in InSb and the higher valence edge in InSb"}, "standard_errors": {}, "definitions": {"valence_offset_eV": "The film's valence edge less the substrate's.", "conduction_offset_eV": "The film's conduction edge less the substrate's.", "work_of_separation_J_per_m2": "The energy to part the interface into two relaxed slabs, with the film still strained.", "shortest_distance_across_A": "The shortest distance between an atom of the substrate and one of the film.", "interface_dipole_eV": "How far joining raises the film's levels against the substrate's, from where a common vacuum level puts them."}, "search": ["the learned potential PET-MAD, with D3's dispersion, relaxed 32 placings of 2 pairs of endings, and has a work of separation of 0.51 J/m² for this one", "Te₂SO₇ ends, before relaxing and in one cell of its face, in O, SO₂ at 1.5 Å, O at 2.4 Å", "InSb(100) is made neutral by a partly filled outer plane, and ends, before relaxing and in 2 cells of its face, in Sb, In₂ at 1.6 Å"], "other_endings": ["in the same DFT with InSb ending in In, Sb₂ at 1.6 Å, which ranks 0.10 J/m² behind: valence offset +4.53 eV, conduction offset −0.20 eV, dipole −0.27 eV and work of separation 0.20 J/m², with a bare ionisation energy of 4.33 eV for InSb and In–O nearest across (its joined cell's furthest atom, of In, moved 1.40 Å; less sure, for a rearranged joined cell and a rearranged bare slab)"], "bonding": "shortest distance across 2.35 Å (In–O, the film's atom first); contacts within 1.17 times their covalent radii and 0.7 Å of both atoms' shortest: In–O 3.7 per nm² at 2.35–2.41 Å", "structure": {"cell_A": [[0.0, 8.824, 0.0], [-9.196, 0.0, 0.0], [0.0, 0.0, 60.48]], "symbols": "O S O O O Te Te O O O O O O Te Te O O O O S S O O O O Te Te O O O O O O Te Te O O O O S S O O O O Te Te O O O O O O Te Te O O O S O O S O O O Te Te O O O O O O Te Te O O O O S S O O O O Te Te O O O O O O Te Te O O O O S S O O O O Te Te O O O O O O Te Te O O O S O Sb In In Sb Sb In In Sb Sb In In Sb Sb In In Sb Sb In In Sb Sb In In Sb Sb In In Sb Sb In In Sb Sb In In Sb Sb In In Sb Sb In In Sb Sb In In Sb Sb In In Sb Sb In In Sb", "substrate_atoms": 120, "positions_from_the_learned_potential_A": [[-4.28, 4.42, 7.03], [-0.27, 4.42, 8.31], [-1.14, 3.19, 8.53], [-1.13, 5.64, 8.53], [-3.87, 4.41, 9.45], [-2.29, 2.67, 10.3], [-2.3, 6.15, 10.31], [-0.62, 1.97, 10.91], [-0.63, 6.86, 10.92], [-1.78, 4.41, 10.97], [-4.08, 8.82, 12.26], [-2.91, 2.4, 12.22], [-2.92, 6.41, 12.23], [-0.0, 1.78, 12.83], [-0.01, 7.05, 12.83], [-4.46, 4.41, 13.83], [-1.58, 0.0, 13.95], [-3.5, 1.22, 14.75], [-3.5, 7.6, 14.75], [-2.66, 0.0, 14.95], [-0.36, 4.41, 15.2], [-1.2, 3.19, 15.4], [-1.2, 5.63, 15.4], [-3.88, 4.41, 16.19], [-2.16, 0.0, 16.32], [-2.32, 2.64, 17.3], [-2.32, 6.18, 17.3], [-0.6, 2.09, 17.88], [-0.6, 6.73, 17.88], [-1.88, 4.41, 17.91], [-4.18, 0.0, 19.17], [-2.9, 2.32, 19.19], [-2.9, 6.5, 19.19], [-0.02, 1.77, 19.78], [-0.02, 7.06, 19.78], [-4.46, 4.41, 20.76], [-1.58, 0.0, 20.89], [-3.5, 1.22, 21.68], [-3.5, 7.6, 21.68], [-2.66, 0.0, 21.88], [-0.36, 4.41, 22.13], [-1.2, 3.19, 22.33], [-1.2, 5.63, 22.33], [-3.88, 4.41, 23.12], [-2.17, 0.0, 23.27], [-2.36, 2.66, 24.18], [-2.31, 6.2, 24.19], [-0.64, 2.01, 24.85], [-0.59, 6.8, 24.84], [-1.8, 4.41, 24.79], [-4.06, 0.01, 26.08], [-2.96, 2.45, 26.11], [-2.9, 6.42, 26.13], [-0.02, 1.77, 26.68], [-9.19, 7.01, 26.73], [-1.54, 0.06, 28.08], [-3.59, 1.31, 28.5], [-3.57, 7.67, 28.61], [-2.79, 0.09, 28.87], [-2.56, 0.19, 30.31], [-8.88, 4.42, 7.03], [-4.87, 4.42, 8.31], [-5.73, 3.19, 8.53], [-5.73, 5.64, 8.53], [-8.47, 4.41, 9.45], [-6.89, 2.67, 10.3], [-6.9, 6.15, 10.31], [-5.22, 1.97, 10.91], [-5.23, 6.86, 10.92], [-6.38, 4.41, 10.97], [-8.68, 8.82, 12.26], [-7.51, 2.4, 12.22], [-7.52, 6.41, 12.23], [-4.6, 1.78, 12.83], [-4.61, 7.05, 12.83], [-9.06, 4.41, 13.83], [-6.17, 0.0, 13.95], [-8.09, 1.22, 14.75], [-8.09, 7.6, 14.75], [-7.26, 0.0, 14.95], [-4.96, 4.41, 15.2], [-5.79, 3.19, 15.4], [-5.79, 5.63, 15.4], [-8.47, 4.41, 16.19], [-6.76, 0.0, 16.32], [-6.91, 2.64, 17.3], [-6.91, 6.18, 17.3], [-5.19, 2.09, 17.88], [-5.19, 6.73, 17.88], [-6.48, 4.41, 17.91], [-8.78, 0.0, 19.17], [-7.49, 2.32, 19.19], [-7.49, 6.5, 19.19], [-4.62, 1.77, 19.78], [-4.62, 7.06, 19.78], [-9.06, 4.41, 20.76], [-6.17, 0.0, 20.89], [-8.09, 1.22, 21.68], [-8.09, 7.6, 21.68], [-7.26, 0.0, 21.88], [-4.96, 4.41, 22.13], [-5.79, 3.19, 22.33], [-5.79, 5.63, 22.33], [-8.47, 4.41, 23.12], [-6.77, 0.01, 23.27], [-6.9, 2.63, 24.12], [-6.91, 6.17, 24.16], [-5.21, 2.0, 24.72], [-5.22, 6.8, 24.78], [-6.4, 4.39, 24.77], [-8.7, 8.8, 26.22], [-7.53, 2.4, 26.14], [-7.53, 6.34, 26.15], [-4.66, 1.77, 26.66], [-4.62, 7.07, 26.68], [-6.16, 8.77, 27.63], [-7.88, 1.03, 28.91], [-7.91, 7.43, 28.63], [-7.04, 8.63, 28.82], [-6.23, 8.45, 30.04], [-2.8, 6.72, 53.45], [-4.54, 6.8, 51.34], [-1.07, 6.8, 51.33], [-0.49, 4.59, 49.71], [-0.5, 0.18, 49.71], [-7.39, 0.14, 48.06], [-2.8, 0.19, 48.05], [-2.79, 6.78, 46.34], [-7.39, 6.78, 46.34], [-5.09, 6.78, 44.71], [-0.49, 6.78, 44.71], [-0.49, 4.58, 42.98], [-0.49, 0.16, 42.98], [-2.79, 4.58, 41.35], [-2.79, 0.16, 41.35], [-2.79, 6.78, 39.63], [-7.39, 6.78, 39.63], [-5.09, 6.78, 38.0], [-0.49, 6.78, 38.0], [-0.49, 4.58, 36.27], [-0.49, 0.16, 36.27], [-2.79, 4.68, 34.66], [-7.41, 4.42, 34.65], [-2.91, 6.93, 32.94], [-7.43, 6.67, 32.96], [-5.23, 6.57, 31.08], [-1.67, 4.01, 30.41], [-0.56, 6.91, 31.31], [-7.39, 2.31, 53.45], [-9.13, 2.39, 51.34], [-5.67, 2.39, 51.33], [-5.09, 0.17, 49.71], [-5.09, 4.6, 49.71], [-2.79, 4.55, 48.06], [-7.39, 4.6, 48.05], [-7.39, 2.37, 46.34], [-2.79, 2.37, 46.34], [-0.49, 2.37, 44.71], [-5.09, 2.37, 44.71], [-5.09, 0.16, 42.98], [-5.09, 4.58, 42.98], [-7.39, 0.16, 41.35], [-7.39, 4.58, 41.35], [-7.39, 2.37, 39.63], [-2.79, 2.37, 39.63], [-0.49, 2.37, 38.0], [-5.09, 2.37, 38.0], [-5.09, 0.16, 36.27], [-5.09, 4.58, 36.27], [-7.37, 0.15, 34.63], [-2.79, 0.29, 34.69], [-7.44, 2.28, 32.82], [-2.57, 2.47, 32.98], [-0.37, 1.3, 30.98], [-4.97, 2.75, 31.59], [-4.45, 4.43, 29.38]], "relaxed_positions_A": [[-4.28, 4.42, 7.03], [-0.27, 4.42, 8.31], [-1.14, 3.19, 8.53], [-1.13, 5.64, 8.53], [-3.87, 4.41, 9.45], [-2.29, 2.67, 10.3], [-2.3, 6.15, 10.31], [-0.62, 1.97, 10.91], [-0.63, 6.86, 10.92], [-1.78, 4.41, 10.97], [-4.08, 8.82, 12.26], [-2.91, 2.4, 12.22], [-2.92, 6.41, 12.23], [-0.0, 1.78, 12.83], [-0.01, 7.05, 12.83], [-4.46, 4.41, 13.83], [-1.58, 0.0, 13.95], [-3.5, 1.22, 14.75], [-3.5, 7.6, 14.75], [-2.66, 0.0, 14.95], [-0.36, 4.41, 15.2], [-1.2, 3.19, 15.4], [-1.2, 5.63, 15.4], [-3.88, 4.41, 16.19], [-2.16, 0.0, 16.32], [-2.32, 2.64, 17.3], [-2.32, 6.18, 17.3], [-0.6, 2.09, 17.88], [-0.6, 6.73, 17.88], [-1.88, 4.41, 17.91], [-4.18, 0.0, 19.17], [-2.9, 2.32, 19.19], [-2.9, 6.5, 19.19], [-0.02, 1.77, 19.78], [-0.02, 7.06, 19.78], [-4.46, 4.41, 20.76], [-1.58, 0.0, 20.89], [-3.5, 1.22, 21.68], [-3.5, 7.6, 21.68], [-2.66, 0.0, 21.88], [-0.36, 4.41, 22.13], [-1.2, 3.19, 22.33], [-1.2, 5.63, 22.33], [-3.88, 4.41, 23.12], [-2.17, -0.0, 23.26], [-2.38, 2.65, 24.23], [-2.25, 6.18, 24.2], [-0.74, 1.85, 24.8], [-0.56, 6.74, 24.85], [-1.81, 4.38, 24.82], [-4.09, 0.1, 26.06], [-2.95, 2.47, 26.21], [-2.89, 6.46, 26.09], [0.19, 1.59, 26.51], [-9.21, 7.01, 26.8], [-1.41, 0.49, 29.4], [-3.7, 1.23, 29.05], [-2.93, 7.86, 28.29], [-2.81, 0.05, 29.33], [-3.25, -0.5, 30.63], [-8.88, 4.42, 7.03], [-4.87, 4.42, 8.31], [-5.73, 3.19, 8.53], [-5.73, 5.64, 8.53], [-8.47, 4.41, 9.45], [-6.89, 2.67, 10.3], [-6.9, 6.15, 10.31], [-5.22, 1.97, 10.91], [-5.23, 6.86, 10.92], [-6.38, 4.41, 10.97], [-8.68, 8.82, 12.26], [-7.51, 2.4, 12.22], [-7.52, 6.41, 12.23], [-4.6, 1.78, 12.83], [-4.61, 7.05, 12.83], [-9.06, 4.41, 13.83], [-6.17, 0.0, 13.95], [-8.09, 1.22, 14.75], [-8.09, 7.6, 14.75], [-7.26, 0.0, 14.95], [-4.96, 4.41, 15.2], [-5.79, 3.19, 15.4], [-5.79, 5.63, 15.4], [-8.47, 4.41, 16.19], [-6.76, 0.0, 16.32], [-6.91, 2.64, 17.3], [-6.91, 6.18, 17.3], [-5.19, 2.09, 17.88], [-5.19, 6.73, 17.88], [-6.48, 4.41, 17.91], [-8.78, 0.0, 19.17], [-7.49, 2.32, 19.19], [-7.49, 6.5, 19.19], [-4.62, 1.77, 19.78], [-4.62, 7.06, 19.78], [-9.06, 4.41, 20.76], [-6.17, 0.0, 20.89], [-8.09, 1.22, 21.68], [-8.09, 7.6, 21.68], [-7.26, 0.0, 21.88], [-4.96, 4.41, 22.13], [-5.79, 3.19, 22.33], [-5.79, 5.63, 22.33], [-8.47, 4.41, 23.12], [-6.74, -0.01, 23.24], [-7.07, 2.77, 24.4], [-6.92, 6.28, 24.22], [-5.28, 2.25, 24.97], [-5.17, 6.89, 24.77], [-6.36, 4.55, 24.8], [-7.57, 9.63, 25.68], [-8.03, 3.23, 26.13], [-7.42, 6.64, 26.12], [-4.65, 1.81, 26.73], [-4.58, 7.14, 26.61], [-6.01, 8.73, 27.86], [-7.79, 0.94, 29.04], [-7.78, 7.34, 28.74], [-6.94, 8.54, 28.99], [-6.2, 8.36, 30.24], [-2.37, 6.3, 53.19], [-4.11, 6.38, 51.08], [-0.65, 6.38, 51.06], [-0.06, 4.17, 49.45], [-0.07, -0.24, 49.44], [-6.96, -0.28, 47.79], [-2.37, -0.23, 47.79], [-2.36, 6.36, 46.07], [-6.96, 6.36, 46.07], [-4.66, 6.36, 44.44], [-0.07, 6.36, 44.44], [-0.06, 4.16, 42.72], [-0.06, -0.26, 42.72], [-2.36, 4.16, 41.09], [-2.36, -0.26, 41.09], [-2.36, 6.36, 39.36], [-6.96, 6.36, 39.36], [-4.66, 6.36, 37.73], [-0.07, 6.36, 37.73], [-0.06, 4.16, 36.01], [-0.06, -0.26, 36.01], [-2.35, 4.0, 34.44], [-6.98, 3.97, 34.35], [-2.48, 6.31, 32.91], [-7.07, 6.24, 32.69], [-4.71, 6.52, 31.04], [-1.2, 4.55, 29.73], [-0.27, 6.85, 31.21], [-6.97, 1.89, 53.19], [-8.7, 1.97, 51.08], [-5.24, 1.97, 51.06], [-4.66, -0.25, 49.45], [-4.67, 4.18, 49.44], [-2.36, 4.13, 47.79], [-6.96, 4.18, 47.79], [-6.96, 1.95, 46.07], [-2.36, 1.95, 46.07], [-0.07, 1.95, 44.44], [-4.66, 1.95, 44.44], [-4.66, -0.26, 42.72], [-4.66, 4.16, 42.72], [-6.96, -0.26, 41.09], [-6.96, 4.16, 41.09], [-6.96, 1.95, 39.36], [-2.36, 1.95, 39.36], [-0.07, 1.95, 37.73], [-4.66, 1.95, 37.73], [-4.66, -0.26, 36.01], [-4.66, 4.16, 36.01], [-6.96, -0.26, 34.3], [-2.37, -0.2, 34.42], [-6.93, 1.9, 32.42], [-2.16, 1.91, 32.62], [-0.01, 2.08, 30.57], [-4.45, 2.48, 31.03], [-4.03, 4.57, 29.12]], "largest_force_eV_per_A": 0.527}, "notes_on_the_results": {"warnings": ["InSb's bare levels, and so the dipole, are those of its partly filled plane, and may be far from a real surface's. So may the line-up, where the crystals hardly bond.", "r²SCAN inverts InSb's bands, at least with spin–orbit coupling, so its shifts are those of its p and s levels at Γ, which were told apart once beforehand. Its edges are less sure for that.", "The joined cell has rearranged, moving an atom of O in Te₂SO₇ by 1.7 Å and an atom of Sb in InSb by 2.6 Å, and another search could end elsewhere.", "Alone, the slab of InSb has rearranged, moving an atom of In by 2.9 Å. Its bare levels are that slab's, and the work is measured against it.", "Relaxation hadn't settled in the joined cell (0.53 eV/Å)."]}, "run_times": ["structure search with the learned potential PET-MAD and D3 (176 atoms): 716 s on 16 vCPUs (AMD EPYC).", "r²SCAN+rVV10 potentials and edges of a bulk crystal in our DFT code, 2 runs (2 to 20 atoms): 5 to 8 s each on 16 vCPUs (AMD EPYC).", "HSE06 band edges of a bulk crystal in our DFT code, 2 runs (2 to 20 atoms): 6 to 12 s each on 16 vCPUs (AMD EPYC, Intel Xeon).", "r²SCAN+rVV10 relaxation of a slab in our DFT code, 7 runs (56 to 176 atoms): 43 to 1,801 s each on 16 vCPUs (AMD EPYC, Intel Xeon).", "r²SCAN+rVV10 single point of a slab in our DFT code, 5 runs (56 to 176 atoms): 40 to 275 s each on 16 vCPUs (AMD EPYC, Intel Xeon)."]}